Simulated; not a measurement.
{"series": "Substitutional Sn at the 1/2⟨111⟩ screw dislocation in bcc elements", "what_changes": "the host", "about": "These values are gathered from the members' own records, and the series may have further members that aren't given here. A pair of members is compared in the methods that have both. The methods disagree on it if two put it in opposite orders, each by more than any stated margin, and it's otherwise too close to tell if one is within that margin. Signs are counted likewise. A percentage is null where the mean size is within the margin. Agreement between methods doesn't show that they're right.", "quantities": [{"quantity": "the binding energy at the best place found, in eV (positive for attraction)", "methods_and_checks": ["Plane-wave PAW DFT, on periodic arrays of dislocations 1 to 4 nm apart. PBEsol relaxed the structures, or RPBE those of Fe, Co and Ni, and the other methods are single points. This kind of calculation narrowly missed its check against measurements. r²SCAN gave 9 of 13 bindings within a factor of 1.5 (median error 18%), while H in Al, N in Fe, O in Ta and Ag in Al were 36 to 70% too weak. Differences between like cases had 13 of 16 signs right, but a median error of 53%, where 50% was allowed. That covers only the hosts Al, Fe, Ni, Cu, Ag, Ta and W."], "members": [{"member": "Nb", "note": "Its record lists doubts.", "PBEsol": -0.07, "r²SCAN": -0.09, "RPBE": -0.04}, {"member": "Mo", "PBEsol": 0.58, "r²SCAN": 0.59, "RPBE": 0.58}, {"member": "Ta", "note": "Its record lists doubts.", "RPBE": 0.14}, {"member": "W", "PBEsol": 0.8, "r²SCAN": 0.85, "RPBE": 0.8}]}]}